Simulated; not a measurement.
{"series": "Adsorption of the compounds SiX4 on Si(111), with one CH₃ on each top Si atom, beyond DFT", "what_changes": "the ligands", "about": "These values are gathered from the members' own records, and the series may have further members that aren't given here. A pair of members is compared in the methods that have both. The methods disagree on it if two put it in opposite orders, each by more than any stated margin, and it's otherwise too close to tell if one is within that margin. Signs are counted likewise. A percentage is null where the mean size is within the margin. Agreement between methods doesn't show that they're right.", "quantities": [{"quantity": "adsorption energy, in eV", "methods_and_checks": ["Plane-wave PAW DFT, with one adsorbate in a periodic slab's cell. A learned potential proposed the poses, r²SCAN+rVV10 relaxed the best, and the other functionals took its lowest structure, which they relaxed again on metals and left as it was elsewhere, so another form may be lower in them. Each value is for the lowest structure found in which the adsorbate stays whole, counted from the clean slab and the free adsorbate, and is negative for binding. A member that reacted in every start, or in effect in its lowest structure, is missing. Reactions weren't searched for and no barrier was calculated, so a member with no remark on a lower product may be only metastable too. Members can also differ in their cell, as each one's coverage shows, and unlike surfaces in their slab's thickness and in how fully they're ended. The methods beyond DFT are single points on r²SCAN+rVV10's structures. The RPA takes the whole slab and PBEsol's orbitals, and rSE adds renormalised single excitations. A CCSD(T)-corrected value is RPA+rSE's on the slab, or failing that r²SCAN+rVV10's, plus CCSD(T)'s difference from it on a capped cluster."], "members": [{"member": "SiH4", "note": "0.9 per nm²; no bond to the surface; in r²SCAN+rVV10 its class is unchecked against measurements; in CCSD(T) its class is unchecked against measurements", "CCSD(T)-corrected": -0.13, "RPA+rSE": -0.13, "RPA": -0.1, "r²SCAN+rVV10": -0.15, "rev-vdW-DF2": -0.14, "RPBE-D3": -0.15, "HSE06-D3": -0.18, "ωB97M-V": -0.17}, {"member": "SiCl4", "note": "0.9 per nm²; no bond to the surface; in r²SCAN+rVV10 its class is unchecked against measurements; in CCSD(T) its class is unchecked against measurements", "CCSD(T)-corrected": -0.29, "RPA+rSE": -0.29, "RPA": -0.24, "r²SCAN+rVV10": -0.32, "rev-vdW-DF2": -0.29, "RPBE-D3": -0.3, "HSE06-D3": -0.37, "ωB97M-V": -0.37}], "agreement": {"margin": 0.05, "all methods": {"on_each_member's_sign": {"agree": 2, "disagree": 0}, "on_each_pair's_order": {"agree": 1, "disagree": 0}}, "RPA+rSE against CCSD(T)-corrected": {"on_each_member's_sign": {"agree": 2, "disagree": 0}, "on_each_pair's_order": {"agree": 1, "disagree": 0}, "mean_difference": 0.0, "mean_absolute_difference_as_percent_of_the_mean_size": 0.0, "mean_absolute_difference_in_changes_between_members_as_percent_of_their_mean_size": 0.0}, "RPA against CCSD(T)-corrected": {"on_each_member's_sign": {"agree": 2, "disagree": 0}, "on_each_pair's_order": {"agree": 1, "disagree": 0}, "mean_difference": 0.04, "mean_absolute_difference_as_percent_of_the_mean_size": 19.0, "mean_absolute_difference_in_changes_between_members_as_percent_of_their_mean_size": 12.5}, "r²SCAN+rVV10 against CCSD(T)-corrected": {"on_each_member's_sign": {"agree": 2, "disagree": 0}, "on_each_pair's_order": {"agree": 1, "disagree": 0}, "mean_difference": -0.025, "mean_absolute_difference_as_percent_of_the_mean_size": 11.9, "mean_absolute_difference_in_changes_between_members_as_percent_of_their_mean_size": 6.3}, "rev-vdW-DF2 against CCSD(T)-corrected": {"on_each_member's_sign": {"agree": 2, "disagree": 0}, "on_each_pair's_order": {"agree": 1, "disagree": 0}, "mean_difference": -0.005, "mean_absolute_difference_as_percent_of_the_mean_size": 2.4, "mean_absolute_difference_in_changes_between_members_as_percent_of_their_mean_size": 6.3}, "RPBE-D3 against CCSD(T)-corrected": {"on_each_member's_sign": {"agree": 2, "disagree": 0}, "on_each_pair's_order": {"agree": 1, "disagree": 0}, "mean_difference": -0.015, "mean_absolute_difference_as_percent_of_the_mean_size": 7.1, "mean_absolute_difference_in_changes_between_members_as_percent_of_their_mean_size": 6.2}, "HSE06-D3 against CCSD(T)-corrected": {"on_each_member's_sign": {"agree": 2, "disagree": 0}, "on_each_pair's_order": {"agree": 1, "disagree": 0}, "mean_difference": -0.065, "mean_absolute_difference_as_percent_of_the_mean_size": 31.0, "mean_absolute_difference_in_changes_between_members_as_percent_of_their_mean_size": 18.8}, "ωB97M-V against CCSD(T)-corrected": {"on_each_member's_sign": {"agree": 2, "disagree": 0}, "on_each_pair's_order": {"agree": 1, "disagree": 0}, "mean_difference": -0.06, "mean_absolute_difference_as_percent_of_the_mean_size": 28.6, "mean_absolute_difference_in_changes_between_members_as_percent_of_their_mean_size": 25.0}}}]}